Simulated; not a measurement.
{"reaction": "Co(tmeda)Cl2 + OH → Co(CH3N(CH3)CH2CHN(CH3)CH3)Cl2 + H2O", "what": "Abstraction in the gas: OH takes H from C.", "abbreviations": {"tmeda": "tetramethylethylenediamine, C6H16N2"}, "about": "One reaction of two uncharged molecules in the gas. The first is a precursor for atomic layer or chemical vapour deposition, a fragment of one or the product of its earlier exchanges, and the other a co-reactant, etchant, by-product or radical that it may meet. Such reactions run where doses overlap, and are only analogues of those on a surface. The reaction was listed by rule, so the same pair may react faster in another way, and its molecules may never have been made. Each is taken as a monomer, though some, such as BH3 and many of Al's, dimerise. Formulas show which atoms are joined, and no multiple bonds.", "method": {"program": "PySCF 2.15.1, in Gaussian basis sets with density fitting. Elements beyond Kr have scalar-relativistic core potentials, and lighter ones no relativity.", "search": "The learned potential OrbMol-v2 searched each molecule's shapes, conformers and spins. It sought the path from random guesses with the bonds half made, and by drawing the free molecules together, and followed each saddle down on both sides. Isomers of one complex are taken to interconvert freely.", "structures": "The lowest few forms of each molecule and the lowest path's saddles were relaxed in ωB97X-D3(BJ), in def2-TZVP with def2-SVP on C and H. So were that path's intermediates, and the reactants' complex and the deepest one where the potential binds them by over 34 kJ/mol, in one whole spin. That functional also gave the harmonic vibrations (by finite differences), the dipoles, the Mayer bond orders and the Hirshfeld charges, whose free atoms are spherical, spin-restricted Hartree–Fock ones.", "energies": "Single points on those structures in def2-TZVPD, with no counterpoise correction. ωB97M-V is the main method, and each molecule has the spin that is lowest in it. Open shells are unrestricted, and so is a singlet saddle, pair's complex or molecule with a partly filled d shell, where ωB97X-D3(BJ) finds that lower. Those states were tested for stability only in that functional, from which the others start. The d⁰ molecules of Cr, Ru and Os were tested too, unless a doubt says otherwise, but are taken as open shells only where all four functionals prefer that by 8 kJ/mol or more, since exact exchange favours it. Other singlet molecules are restricted and untested. r²SCAN has no exact exchange, and usually puts barriers too low. Spin–orbit coupling is left out, but for the levels of free O, OH and halogen atoms, which are from separate first-order PBE0 runs in our DFT code.", "thermal_terms": "Ideal gases at 1 bar, of rigid rotors with unscaled harmonic vibrations, each in one conformer. The entropy of modes under about 100 cm⁻¹ is damped by Grimme's formula. All the methods share these terms.", "rates": "Transition-state theory from the free reactants over each saddle, with Eckart's tunnelling. That is in series with their meeting, as hard spheres 5 Å across, and with the products' parting, by detailed balance with such a meeting (or for a single product, with its falling apart at kT/h). They're forward rates, in the limit of high pressure, with any complex in a steady state. An error of 10 kJ/mol changes one eightfold at 300 °C. The shared entropies' error can be tenfold too, and isn't in the spread."}, "known_errors": ["Against measurements on small molecules, ωB97M-V missed three of our five marks. Its reaction enthalpies are off by 7 kJ/mol on average (8%) in 27 cases with no transition metal, which passed, and by 20 (24%) in 14 with one, which missed. Its 16 rates of abstraction are off threefold on average, which passed. Its 12 other rates are off twentyfold, and their changes between like cases by 106%, which missed. The worst are its only two of transition metals: Ti(NMe2)4 with NH3 is ten million times too slow, for no known reason, and Fe(CO)4 with H2, which changes spin, 20,000 times too fast. Its 20 activation energies are off by 7 kJ/mol (42%), which missed. In that order CCSD(T), which lacks that Ti case, is off by 6%, 16%, elevenfold, eightfold and 21%. Four more cases have no calculated rate. Nearly all the rates are of silanes and germanes, and none is of Mo, W, Ru, Rh or Ir, nor of an exchange between centres, a silylation, an addition to an oxo or a transfer of O.", "In 47 random cases with a rate, most of them small, a separate search from other random starts gave one over ten times higher in 1 (2%), by 300,000 times, and over ten times lower in 2.", "DFT refines only the potential's lowest saddle for a stage, unless that fails. "], "molecules": {"Co(tmeda)Cl2": {"spin": "quartet", "reacting_bonds": ["C–H 1.11 Å, order 0.93"], "charges_e": ["Co +0.26", "C -0.02"], "dipole_D": 8.75, "symmetry_number": 2}, "OH": {"spin": "doublet", "dipole_D": 1.75, "symmetry_number": 1}, "Co(CH3N(CH3)CH2CHN(CH3)CH3)Cl2": {"spin": "triplet", "other_spins_over_it_kJ_mol": {"quintet": {"ωB97M-V": 20.2, "PW6B95-D3(BJ)": 35.6, "PBE0-D3(BJ)": 27.9, "r²SCAN-D4": 43.1}}, "charges_e": ["Co +0.24"], "dipole_D": 6.86, "symmetry_number": 1}, "H2O": {"spin": "singlet", "reacting_bonds": ["O–H 0.96 Å, order 1.00"], "dipole_D": 2.05, "symmetry_number": 2}}, "reaction_enthalpy_at_298_K_kJ_mol": {"ωB97M-V": -93.5, "PW6B95-D3(BJ)": -113.7, "PBE0-D3(BJ)": -105.6, "r²SCAN-D4": -126.7, "range": "33.2 kJ/mol, 30% of their mean size", "signs": "agree"}, "of_which_zero_point_kJ_mol": -2.8, "reaction_entropy_at_298_K_J_mol_K": 23.6, "ωB97M-V_reaction_free_energy_at_1_bar_kJ_mol": {"100 °C": -102.0, "200 °C": -104.0, "300 °C": -105.9, "400 °C": -107.7}, "paths": [{"whole_spin": "triplet", "tries": 208, "path": "The lowest that one search found. A lower one may exist.", "another_search": "Those tries were in two searches, of which the other gave a path that DFT didn't confirm whole.", "stages": [{"saddle_between": "the reactants' complex and the products' complex, by descents in DFT", "imaginary_mode_cm-1": "1039i", "enthalpy_over_the_free_reactants_at_298_K_kJ_mol": {"ωB97M-V": 4.7, "PW6B95-D3(BJ)": -5.8, "PBE0-D3(BJ)": -10.0, "r²SCAN-D4": -26.3, "range": "31.0 kJ/mol, 265% of their mean size", "signs": "differ"}, "of_which_zero_point_kJ_mol": -8.2, "entropy_at_298_K_J_mol_K": -135.2, "parting": ["C–H 1.21 Å, order 0.64"], "forming": ["O–H 1.33 Å, order 0.41"], "charge_on_the_first_reactants_atoms_e": 0.07, "spin_on_them": 2.61, "structure_Å": "Co 0.00 0.00 0.00; C 2.27 -0.25 1.94; H 1.50 -0.33 2.72; H 2.41 -1.23 1.49; H 3.22 0.10 2.39; N 1.81 0.71 0.92; C 1.55 2.03 1.54; H 2.46 2.42 2.03; H 0.75 1.92 2.29; H 1.19 2.74 0.78; C 2.76 0.87 -0.19; H 3.47 1.70 -0.02; H 3.49 -0.10 -0.23; C 2.10 0.99 -1.55; H 2.88 0.99 -2.34; H 1.57 1.95 -1.60; N 1.10 -0.07 -1.79; C 1.72 -1.39 -1.97; H 2.41 -1.39 -2.83; H 0.92 -2.13 -2.14; H 2.26 -1.70 -1.07; C 0.27 0.27 -2.96; H -0.50 -0.50 -3.09; H 0.89 0.33 -3.88; H -0.23 1.23 -2.78; Cl -0.44 -2.03 0.74; Cl -1.30 1.79 -0.23; O 4.48 -0.98 -0.35; H 5.08 -0.64 0.34"}], "lowest_complexes_found": [{"what": "the products' complex", "enthalpy_over_the_free_reactants_at_298_K_kJ_mol": {"ωB97M-V": -148.9, "PW6B95-D3(BJ)": -162.4, "PBE0-D3(BJ)": -155.9, "r²SCAN-D4": -175.2, "range": "26.3 kJ/mol, 16% of their mean size", "signs": "agree"}, "entropy_at_298_K_J_mol_K": -117.5, "parting": ["C–H 4.71 Å, order 0.00"], "forming": ["O–H 0.97 Å, order 0.95"], "other_bonds_between_the_two": ["Co–O 2.22 Å, order 0.29"], "charge_on_the_first_reactants_atoms_e": 0.06, "spin_on_them": 1.96}, {"what": "the reactants' complex", "enthalpy_over_the_free_reactants_at_298_K_kJ_mol": {"ωB97M-V": -114.9, "PW6B95-D3(BJ)": -130.3, "PBE0-D3(BJ)": -120.3, "r²SCAN-D4": -181.9, "range": "67.0 kJ/mol, 49% of their mean size", "signs": "agree"}, "entropy_at_298_K_J_mol_K": -177.2, "parting": ["C–H 1.10 Å, order 0.92"], "forming": ["O–H 3.72 Å, order 0.00"], "other_bonds_between_the_two": ["Co–O 1.77 Å, order 1.09"], "charge_on_the_first_reactants_atoms_e": 0.2, "spin_on_them": 1.89}]}], "rates": {"°C": [100, 200, 300, 400], "log10_rate_constant_cm3_per_molecule_and_s": {"ωB97M-V": [-13.9, -13.7, -13.5, -13.4], "PW6B95-D3(BJ)": [-12.7, -12.7, -12.7, -12.6], "PBE0-D3(BJ)": [-12.1, -12.2, -12.3, -12.3], "r²SCAN-D4": [-9.9, -10.5, -10.8, -11.0], "range": [4.0, 3.2, 2.7, 2.4]}, "ωB97M-V_log10_chance_per_collision": [-4.7, -4.5, -4.4, -4.2], "ωB97M-V_limited_at_300_°C_by": "a saddle", "ωB97M-V_tunnelling_factor_at_the_highest_saddle": [1.7, 1.4, 1.3, 1.2]}, "doubts": ["Some of these results are doubtful; see the notes after them."], "notes_on_the_results": {"doubts": ["Co(CH3N(CH3)CH2CHN(CH3)CH3)Cl2 mixes spins (⟨S²⟩ is 2.60 in ωB97M-V, for 2), so one determinant describes it poorly, and nothing was projected out.", "The triplet saddle mixes spins (⟨S²⟩ is 3.01 in ωB97M-V, for 2), so one determinant describes it poorly, and nothing was projected out.", "A complex mixes spins (⟨S²⟩ is 2.69 in ωB97M-V, for 2), so one determinant describes it poorly, and nothing was projected out.", "On the potential the triplet saddle's descent towards the reactants stops in a strained form, about 53 kJ/mol over them. The way between the two wasn't sought, so the barrier may be higher.", "Only one of the two searches found the lowest saddle on the potential, which isn't the one here, and it found no other near it. So this pair's saddles are easily missed, and a far lower one may exist."]}, "run_times": ["search over shapes, conformers and spins, with the learned potential OrbMol-v2, 2 runs (26 to 27 atoms): 89 to 149 s each on 16 vCPUs (AMD EPYC).", "ωB97X-D3(BJ) relaxations and vibrations, and single points in four functionals, in PySCF, 2 runs (26 to 27 atoms): 9,839 to 15,200 s each on 16 vCPUs (AMD EPYC).", "search over shapes, conformers and spins, with the learned potential OrbMol-v2, 2 runs (2 to 3 atoms): 9 to 13 s each on 4 vCPUs (Intel Xeon).", "ωB97X-D3(BJ) relaxations and vibrations, and single points in four functionals, in PySCF, 2 runs (2 to 3 atoms): 7 to 18 s each on 4 vCPUs (AMD EPYC).", "search for a reaction's path, with the learned potential OrbMol-v2, 2 runs (29 atoms): 1,174 to 1,423 s each on 16 vCPUs (AMD EPYC).", "ωB97X-D3(BJ) saddle search and vibrations, and single points in four functionals, in PySCF, 2 runs (29 atoms): 23,022 to 40,197 s each on 16 vCPUs (AMD EPYC).", "ωB97X-D3(BJ) relaxation of a complex, its vibrations, and single points in four functionals, in PySCF, 4 runs (29 atoms): 8,282 to 12,240 s each on 16 vCPUs (AMD EPYC)."]}